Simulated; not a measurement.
{"series": "added HBr (1 for each (1×1) cell), on bare (110) faces of the class: oxide", "what_changes": "the material, and with it the slab's cell and thickness", "about": "These values are gathered from the members' own records, and the series may have further members that aren't given here. A pair of members is compared in the methods that have both. The methods disagree on it if two put it in opposite orders, each by more than any stated margin, and it's otherwise too close to tell if one is within that margin. Signs are counted likewise. A percentage is null where the mean size is within the margin. Agreement between methods doesn't show that they're right.", "quantities": [{"quantity": "the mean energy of HBr(g) → HBr(surface, split or whole), in eV", "methods_and_checks": ["r²SCAN+rVV10, on the lowest structures that a search on learned potentials and DFT's relaxations found. A mean or a change counts from the starting surface. RPBE, rev-vdW-DF2 and HSE06 are single points on the r²SCAN+rVV10 structures and lattice, and of those only rev-vdW-DF2 has dispersion. The cell keeps the untreated lattice, so a modified layer can be strained. Energies have no zero-point, thermal or spin–orbit terms, and none is a barrier. These values haven't been checked against measurements."], "members": [{"member": "bare rutile GeO₂(110), at 5.6 per nm²", "note": "The added atoms lie on the surface, and break none of its back bonds. Still whole: 1 of the 6 HBr.", "r²SCAN+rVV10": -1.2, "RPBE": -0.29, "rev-vdW-DF2": -1.0, "HSE06": -0.82}, {"member": "bare rutile SnO₂(110), at 4.7 per nm²", "note": "The added atoms lie on the surface, and break none of its back bonds. Still whole: 0 of the 6 HBr. Its own record lists a doubt.", "r²SCAN+rVV10": -2.16, "RPBE": -1.16, "rev-vdW-DF2": -1.88, "HSE06": -1.77}, {"member": "bare rutile TiO₂(110), at 5.2 per nm²", "note": "Back bonds broken in the cell: 4. Added atoms that lie beneath a neighbour, other than H on N, O or a halogen: 0. Still whole: 0 of the 6 HBr. New bonds among the surface's own atoms: 2 Ti–O. Formed, and still on the surface: 2 H₂O (2 bonded to an atom of the surface).", "r²SCAN+rVV10": -1.16, "RPBE": -0.18, "rev-vdW-DF2": -0.97, "HSE06": -0.75}], "agreement": {"margin": 0.03, "all methods": {"on_each_member's_sign": {"agree": 3, "disagree": 0}, "on_each_pair's_order": {"agree": 2, "disagree": 0, "too_close_to_tell": 1}}, "RPBE against r²SCAN+rVV10": {"on_each_member's_sign": {"agree": 3, "disagree": 0}, "on_each_pair's_order": {"agree": 3, "disagree": 0}, "mean_difference": 0.963, "mean_absolute_difference_as_percent_of_the_mean_size": 63.9, "mean_absolute_difference_in_changes_between_members_as_percent_of_their_mean_size": 9.0}, "rev-vdW-DF2 against r²SCAN+rVV10": {"on_each_member's_sign": {"agree": 3, "disagree": 0}, "on_each_pair's_order": {"agree": 2, "disagree": 0, "too_close_to_tell": 1}, "mean_difference": 0.223, "mean_absolute_difference_as_percent_of_the_mean_size": 14.8, "mean_absolute_difference_in_changes_between_members_as_percent_of_their_mean_size": 9.0}, "HSE06 against r²SCAN+rVV10": {"on_each_member's_sign": {"agree": 3, "disagree": 0}, "on_each_pair's_order": {"agree": 3, "disagree": 0}, "mean_difference": 0.393, "mean_absolute_difference_as_percent_of_the_mean_size": 26.1, "mean_absolute_difference_in_changes_between_members_as_percent_of_their_mean_size": 3.0}}}, {"quantity": "the rise of the vacuum level over the slab's inside, in eV", "methods_and_checks": [{"for": ["bare rutile GeO₂(110), at 5.6 per nm²", "bare rutile SnO₂(110), at 4.7 per nm²"], "about": "r²SCAN+rVV10, on the lowest structures that a search on learned potentials and DFT's relaxations found. A mean or a change counts from the starting surface. RPBE, rev-vdW-DF2 and HSE06 are single points on the r²SCAN+rVV10 structures and lattice, and of those only rev-vdW-DF2 has dispersion. The cell keeps the untreated lattice, so a modified layer can be strained. Energies have no zero-point, thermal or spin–orbit terms, and none is a barrier. These values haven't been checked against measurements."}, {"for": ["bare rutile TiO₂(110), at 5.2 per nm²"], "about": "r²SCAN+rVV10, on the lowest structures that a search on learned potentials and DFT's relaxations found. A mean or a change counts from the starting surface. RPBE, rev-vdW-DF2 and HSE06 are single points on the r²SCAN+rVV10 structures and lattice, and of those only rev-vdW-DF2 has dispersion. The cell keeps the untreated lattice, so a modified layer can be strained. Energies have no zero-point, thermal or spin–orbit terms, and none is a barrier. These values haven't been checked against measurements. A rebuilt layer's shift of levels depends on the structure that its search ended in, which all the methods share. In 76 such layers a second search moved it by a mean 22% (0.24 eV) in r²SCAN+rVV10, and by up to 2 eV, with a change of sign. It moved 78 plain overlayers' shifts by a mean 4%, and seven of those by 0.05 to 0.5 eV."}], "members": [{"member": "bare rutile GeO₂(110), at 5.6 per nm²", "r²SCAN+rVV10": 0.02, "RPBE": -0.05, "rev-vdW-DF2": -0.29, "HSE06": 0.0}, {"member": "bare rutile SnO₂(110), at 4.7 per nm²", "note": "Its own record lists a doubt.", "r²SCAN+rVV10": -0.68, "RPBE": -0.68, "rev-vdW-DF2": -0.79, "HSE06": -0.09}, {"member": "bare rutile TiO₂(110), at 5.2 per nm²", "r²SCAN+rVV10": 0.58, "RPBE": 0.59, "rev-vdW-DF2": 0.45, "HSE06": 0.62}], "agreement": {"margin": 0.03, "all methods": {"on_each_member's_sign": {"agree": 2, "disagree": 0, "too_close_to_tell": 1}, "on_each_pair's_order": {"agree": 3, "disagree": 0}}, "RPBE against r²SCAN+rVV10": {"on_each_member's_sign": {"agree": 2, "disagree": 0, "too_close_to_tell": 1}, "on_each_pair's_order": {"agree": 3, "disagree": 0}, "mean_difference": -0.02, "mean_absolute_difference_as_percent_of_the_mean_size": 6.2, "mean_absolute_difference_in_changes_between_members_as_percent_of_their_mean_size": 6.3}, "rev-vdW-DF2 against r²SCAN+rVV10": {"on_each_member's_sign": {"agree": 2, "disagree": 0, "too_close_to_tell": 1}, "on_each_pair's_order": {"agree": 3, "disagree": 0}, "mean_difference": -0.183, "mean_absolute_difference_as_percent_of_the_mean_size": 43.0, "mean_absolute_difference_in_changes_between_members_as_percent_of_their_mean_size": 15.9}, "HSE06 against r²SCAN+rVV10": {"on_each_member's_sign": {"agree": 2, "disagree": 0, "too_close_to_tell": 1}, "on_each_pair's_order": {"agree": 3, "disagree": 0}, "mean_difference": 0.203, "mean_absolute_difference_as_percent_of_the_mean_size": 50.8, "mean_absolute_difference_in_changes_between_members_as_percent_of_their_mean_size": 48.4}}}]}